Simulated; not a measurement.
{"capacitor": "A film of wurtzite Al₀.₆₇Sc₀.₃₃N (0001), 8 cation planes thick, at the polar bulk's lattice, between Si-ended NiSi₂(111) electrodes, polarised upwards, with one N moved from the film's outermost layer into the electrode at the bottom face", "model": "It's a periodic stack at 0 K, which starts as one domain with abrupt, coherent interfaces, though the search may move their outermost anions. One slab of the electrode joins the film's top to the next image's bottom, which shorts the capacitor. The cell's area is 82.9 Å², each plane has 9 of the film's cations, and the electrodes are strained onto it. The alloy is one ordered arrangement, with the same composition in every layer, and its rarer cations in zigzag chains of neighbours across the film, so its gap can differ from a random alloy's. Unless a change is named, the film starts stoichiometric, in whole bilayers. Polarisation is counted from the flat, layered form's, so it points to the metal-polar face.", "method": "Plane-wave PAW DFT in VASP 6.6.1 at 520 eV, with 2 irreducible k-points, Gaussian smearing of 0.15 eV and no spin. For each face the learned potential PET-MAD proposed structures, from a basin-hopping search of the registry and the outermost atoms' places, at one orientation of the electrode. Where it found several low ones, they were ranked by three DFT steps each, in a film of 6 cation planes whose middle was held as in the bulk. The whole stack's atoms and its third cell vector were then relaxed in r²SCAN+rVV10, with PET-MAD proposing the steps. Every other method is a single point on that structure. In that relaxed stack PET-MAD tried 9 anions to take and 24 places for the atom. After three DFT steps its best starts had 0.00 eV, 0.56 eV (where the defect left its sort of site) and 0.60 eV over the one that was relaxed in r²SCAN+rVV10, as a neutral cell. The defect repeats every 83 Å² (1.2×10¹⁴ cm⁻²), with its nearest image 9.8 Å away. A defect can trade electrons with the electrodes, and a charged one is then a sheet of charge, which can cost more than a dilute one would. No atom enters or leaves the cell. Where atoms took each other's sites, the defect is given where it ended. The emptied site is carried with the cation planes beside it. The bands' shifts are those of the electrostatic potential at the cations. A barrier is the distance from the Fermi level to the film's band edge, extrapolated to its outermost cations along the straight line of the electrostatic potential at its middle's atoms, whose slope is the field. In a polar (001) fluorite that line is fitted with a tail from each face, which falls to 31% a plane, so its field is the one that the middle would have without the faces' distortions. r²SCAN+rVV10's edges are those of a crystal that repeats the film's middle, on a Γ-centred mesh and without spin–orbit coupling. A layer's offset is null where it lacks a fifth or more of the bulk's anions.", "known_errors": "These energies have no measured values to be checked against. Faces of nearly the same energy can have very different barriers, and the search can miss a lower one. Between HfO₂, Hf₀.₅Zr₀.₅O₂ and ZrO₂ on one electrode, beyond the usual shift between those films, 30% of the barriers differed by over 0.25 eV (14% of their mean), and the worst by 2.5 eV, which can reverse the change on switching. So such a difference may come from the face that was found, and not from the film or electrode.", "numerical_checks": "The relaxation took 4 DFT points, and left a largest force of 0.028 eV/Å. A single point with spin ended with no moment over 0.05 µB.", "doubts": ["Some of these results are doubtful; see the notes after them."], "the_film's_bulk": {"lattice": "stress-free", "atoms_in_its_cell": 12, "that_cell's_r²SCAN+rVV10_edges_A": [5.636, 5.657, 4.96], "angles_deg": [90.0, 90.0, 119.9], "gaps_eV": {"r²SCAN+rVV10": 3.28, "PBEsol": 2.8, "LDA": 2.75, "RPBE": 2.94, "TASK": 3.93, "HSE06": 4.2}, "the_polar_phase's_r²SCAN+rVV10_polarisation_across_the_film_uC_per_cm2": 106.3, "its_PBEsol_optical_permittivity": 5.7}, "the_electrodes": {"crystal": "fluorite-type NiSi₂", "face": "Si-ended NiSi₂(111)", "r²SCAN+rVV10_bulk_a_b_c_A": [5.373, 5.373, 5.373], "principal_strains_to_fit_the_film_percent": [-2.4, -2.9], "atomic_planes": 9, "atoms_in_its_first_plane": {"Si": 7}}, "energy_to_make_it_eV": {"r²SCAN+rVV10": 2.96, "PBEsol": 2.45, "LDA": 2.49, "RPBE": 2.43, "the_methods_agree_in_sign": "yes", "PBEsol_on_a_finer_k-mesh": 2.5}, "without_the_defect": {"outcome": "It stays polar, with 100% of the bulk's polarisation across its middle.", "r²SCAN+rVV10_barriers_at_the_bottom_and_top_eV": {"for_electrons": [1.22, 1.35], "for_holes": [2.08, 1.95]}, "r²SCAN+rVV10_upward_field_MV_per_cm": 0.7}, "r²SCAN+rVV10_surroundings": {"the_emptied_site": {"height_above_the_bottom_cation_plane_A": -0.64, "its_nearest_atoms_before_A": "Si 1.84; Al 1.85; Al 1.96; Sc 2.12; N 2.94", "and_after_A": "Al 1.66; Sc 1.91; Al 2.00; Si 2.33; N 2.87; N 2.87; N 2.99"}, "the_moved_or_added_atom": {"height_above_the_bottom_cation_plane_A": -3.17, "its_nearest_atoms_A": "Si 1.79; Si 1.82; Si 1.84; Ni 1.97; Ni 2.91; Ni 2.93; Si 2.97", "Bader_charge_e": -2.18, "depth_past_the_electrode's_first_plane_of_metal_A": 0.79}, "electrons_that_the_electrode's_own_atoms_gain_at_the_bottom_and_top_by_Bader": [-1.43, 0.0], "cation_planes_from_the_bottom": {"height_A": [0.0, 2.48, 4.97, 7.46, 9.95, 12.43, 14.9, 17.42], "cations'_offset_above_their_layer's_anions_A": [0.46, 0.51, 0.51, 0.51, 0.51, 0.5, 0.5, 0.55], "that_offset_in_the_bulk_A": [0.5, 0.5, 0.5, 0.5, 0.5, 0.5, 0.5, 0.5], "states_at_the_Fermi_level_per_eV_and_cation": [0.034, 0.0028, 0.00032, 4.5e-05, 8e-05, 0.00037, 0.0036, 0.02], "cations'_mean_Bader_charge_e": [2.05, 2.23, 2.23, 2.23, 2.23, 2.23, 2.23, 2.15], "that_offset_without_the_defect_A": [0.48, 0.52, 0.51, 0.51, 0.51, 0.5, 0.5, 0.55], "the_defect's_shift_of_the_bands_against_the_Fermi_level_eV": [-0.15, -0.08, -0.05, -0.05, -0.04, -0.02, -0.02, -0.01]}}, "r²SCAN+rVV10_structure": {"formula": "Al48N72Sc24Si42Ni21", "cell_A": [[0.0, 9.81, 0.0], [-8.455, 4.905, 0.0], [-2.72, 2.838, 30.259]], "only_these_atoms_are_printed": "those within 4.5 Å of the defect", "the_emptied_site_x_y_z_A": [-6.78, 11.49, -0.64], "atoms_x_y_z_A": "Si -5.19 3.43 -7.27; Ni -3.55 2.07 -6.50; Ni -4.85 5.50 -6.38; Ni -7.17 12.61 -6.27; Si -6.99 5.03 -5.65; Si -5.52 11.14 -5.61; Si -3.12 4.14 -5.60; Si -5.99 8.96 -4.21; Si -3.34 11.74 -4.17; Si -4.75 5.31 -4.01; Si -6.87 12.59 -3.91; Si -8.07 5.93 -3.67; Ni -8.04 8.29 -3.53; Ni -0.59 6.91 -3.43; Ni -4.47 7.51 -3.40; Ni -5.33 10.92 -3.33; Ni -2.80 4.06 -3.29; N -5.71 4.01 -3.17; Si -7.46 10.40 -2.59; Si -3.73 9.59 -2.40; Si -2.95 6.22 -2.39; Si -4.51 2.98 -2.34; Si -0.46 8.80 -2.27; Si -6.51 7.35 -2.25; Ni -6.86 5.07 -1.97; N -3.48 6.52 -0.64; N -4.17 2.88 -0.63; N -6.51 7.96 -0.58; N -0.84 8.32 -0.57; N -3.57 9.69 -0.56; Sc -5.72 9.96 -0.27; Sc -2.64 4.64 -0.12; Al -2.89 11.43 -0.03; N -6.37 4.96 0.00; Al -8.33 8.28 0.03; N -0.65 5.04 0.03; Al -8.29 11.64 0.04; Al -5.36 6.54 0.06; Sc -8.43 5.26 0.08; Al -5.81 13.02 0.20; N -5.74 9.86 1.94; N -8.25 11.74 1.95; N -5.46 12.96 2.03; Sc -0.73 4.98 2.29; Al -0.85 8.22 2.55; Al -6.51 11.52 2.55"}, "notes_on_the_results": {"doubts": ["Atoms near the defect ended up to 1.2 Å from their sites, so the energy includes their moving, and it may be spread over several sites."]}, "run_times": ["r²SCAN+rVV10 relaxation of the film's bulk crystal in VASP (12 atoms): 1,844 s on 32 vCPUs (AMD EPYC).", "r²SCAN+rVV10, PBEsol, LDA, RPBE, TASK band edges of the film's bulk crystal in VASP (12 atoms): 82 s on 32 vCPUs (Intel Xeon).", "HSE06 band edges of the film's bulk crystal in VASP (12 atoms): 927 s on 32 vCPUs (AMD EPYC).", "r²SCAN+rVV10 Berry phases and PBEsol optical permittivity of the film's bulk crystal in VASP (12 atoms): 672 s on 32 vCPUs (AMD EPYC).", "r²SCAN+rVV10 relaxation of an electrode's bulk crystal in VASP (12 atoms): 1,356 s on 16 vCPUs (AMD EPYC).", "search for an interface's structure with the learned potential PET-MAD, 2 runs (135 atoms): 591 to 924 s each on 32 vCPUs (AMD EPYC, Intel Xeon).", "first relaxation of a capacitor with the learned potential PET-MAD, 8 runs (171 to 207 atoms): 16 to 23 s each on 8 vCPUs (AMD EPYC).", "r²SCAN+rVV10 relaxation of a capacitor in VASP, with steps from PET-MAD, 11 runs (171 to 207 atoms): 1,699 to 4,389 s each on 32 vCPUs (AMD EPYC, Intel Xeon).", "search for a defect's site with the learned potential PET-MAD, 2 runs (207 atoms): 384 to 402 s each on 32 vCPUs (AMD EPYC).", "r²SCAN+rVV10 single point of a capacitor in VASP, with Bader charges by critic2, 2 runs (207 atoms): 1,533 to 2,397 s each on 32 vCPUs (AMD EPYC).", "PBEsol, LDA, RPBE single points of a capacitor in VASP, 2 runs (207 atoms): 1,051 to 1,938 s each on 32 vCPUs (AMD EPYC, Intel Xeon).", "PBEsol single point of a capacitor in VASP, 2 runs (207 atoms): 1,707 to 1,832 s each on 32 vCPUs (AMD EPYC).", "r²SCAN+rVV10 single point of a capacitor with spin in VASP, 2 runs (207 atoms): 2,031 to 2,634 s each on 32 vCPUs (AMD EPYC, Intel Xeon).", "single points of a capacitor in VASP, with no result: 1,649 s on 32 vCPUs (Intel Xeon).", "r²SCAN+rVV10 band edges and Berry phase of a crystal that repeats the film's middle in VASP (12 atoms): 92 s on 32 vCPUs (AMD EPYC)."]}